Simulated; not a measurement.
{"material": "P6₃/mmc Ti₂AlN(0001) on Ibam SiS₂(100)", "family": "metals on semiconductors and insulators", "design": {"substrate": "SiS2", "film": "Ti2AlN", "fit": 1}, "method": "One abrupt interface between two stoichiometric slabs in vacuum, at 0 K, with the film strained to the substrate. Indices are on the axes of each space group's standard setting. Each crystal was relaxed beforehand in r²SCAN+rVV10 in VASP. The learned potential PET-MAD ranked its faces and endings, and with D3 chose the arrangement, and but for magnetic metals and some other magnets set the film's thinning and inner displacements and each slab's far face, which DFT holds as they are. r²SCAN+rVV10 in our DFT code (PAW, 480 eV, dipole correction) relaxed up to 6 Å on each side of the interface, and the same atoms of each slab alone, for up to three pairs of endings. The values are those of the pair with the highest work of separation less the cost of its two cuts, which is the potential's less what the bare slabs gain in DFT. Band edges are those of the unstrained bulk crystals in HSE06, plus any spin–orbit shift from r²SCAN in VASP, lined up by the atoms' potentials in each slab's middle, and followed to the interface along any field there.", "check_against_measurements": {"summary": "The barriers were compared with published measurements on 249 pairs, whatever face was measured and with a pair's two barriers related by its measured gap, and were 0.45 eV off for electrons and 0.53 for holes (root mean square), with the largest misses on wide gaps. Their differences between two substrates under one metal beat predicting none, though for electrons only narrowly without the gaps of over 5 eV, but those between two metals on one substrate didn't: they were 0.44 eV off against 0.38, though 70% of those measured at 0.2 eV or more had the right sign. The works were compared with those of 62 pairs, mostly from liquid drops on ceramics or glass and then raised by 28% (the median by which the solid metals' calculated surface energies exceed their liquids' measured surface tensions), and were 0.76 J/m² too high on average, most of all on nitrides, SiC and diamond, and their differences were worse than predicting none (1.04 against 0.54 J/m²). The dipole is unchecked. Where two metals' barriers were calculated to differ by 0.65 eV or more, the measured difference was typically a third of that, so a ranking of metals is the calculation's, and may not hold in real contacts. The 25 electron barriers that were calculated at 0.6 eV or less, with 1.5 eV or more for holes, were 0.5 eV too low on average. About a fifth of the library was added after this comparison: most of its magnets, ordered alloys and semimetals, every crystal of over 24 atoms, and those with Pr, Nd or a noble gas. Eleven electron barriers with those metals, seven of them Cr's, were then 0.77 eV off, or 0.43 without Cr on BN, which was 2.2 eV too low. Three more were stopped unfinished.", "properties": {"electron barrier": {"bar": "missed, with an error in a change of substrate of 0.63 eV, against a bar of 0.40 and 1.31 for predicting no change", "least_change_taken_as_resolved": "0.65 eV"}, "hole barrier": {"bar": "missed, with an error in a change of substrate of 0.80 eV, against a bar of 0.40 and 1.71 for predicting no change", "least_change_taken_as_resolved": "0.8 eV"}}, "failed": {"a barrier's change between two metals on one substrate": "an error of 0.44 eV, against a bar of 0.40 and 0.38 for predicting no change", "work of separation": "an error in a change of 1.04 J/m², against a bar of 0.45 and 0.54 for predicting no change"}}, "known_limit": "Against measurements of liquid metals on crystals with a gap, this method's works of separation did worse than predicting no change. They are those of ideal, clean faces, and can be many times the measured ones, above all on diamond, SiC and nitrides. Our DFT code often warns that a k-mesh, which is shifted off Γ, lacks the crystal's symmetry. For 107 bulk crystals with that warning, the HSE06 gaps were within 0.1 eV of VASP's. Its effect on the slabs is untested.", "warnings": ["Nothing tests how far the two crystals would react in time, or whether this interface could be grown. Other faces, endings or oxygen contents can give very different values."], "caution": "Some of these results are doubtful; see the notes after them.", "substrate": {"formula": "SiS2", "space_group": "Ibam", "lattice_lengths_A": [5.58, 9.494, 5.525], "face": "(100)", "cells_in_the_ending": 1, "outer_planes_before_relaxing": "S₂, Si₂ at 1.2 Å, S₂ at 2.3 Å, S₂ at 2.8 Å", "on_the_relaxed_bare_face": "each element's outermost atom lies at a depth of 0.0 Å for S and 1.2 Å for Si", "hse06_gap_eV": 3.88, "r2scan_rvv10_gap_without_spin_orbit_coupling_eV": 3.13, "spin_orbit_coupling_included": false, "bare_ionisation_energy_eV": 6.87, "bare_electron_affinity_eV": 3.0}, "film": {"formula": "Ti2AlN", "space_group": "P6_3/mmc", "lattice_lengths_A": [2.975, 2.975, 13.605], "face": "(0001)", "cells_in_the_ending": 1, "outer_planes_before_relaxing": "Ti, N at 1.2 Å, Ti at 2.3 Å", "on_the_relaxed_bare_face": "each element's outermost atom lies at a depth of 0.0 Å for Ti, 1.1 Å for N and 4.5 Å for Al", "note": "The lattice lengths are the unstrained crystal's, and the bare levels the strained film's.", "bare_work_function_eV": 4.91}, "fit": "13 cells of Ti₂AlN(0001) on 2 of SiS₂(100), with [2-750] along [01-1], in 104.9 Å² and 188 atoms; the film is strained by +3.0% and +2.2% in the plane and −1.3% along its normal", "values": {"electron_barrier_eV": 2.11, "hole_barrier_eV": 1.77, "work_of_separation_J_per_m2": 2.74, "shortest_distance_across_A": 2.28, "interface_dipole_eV": -0.2}, "standard_errors": {}, "definitions": {"electron_barrier_eV": "The substrate's conduction edge less the Fermi level.", "hole_barrier_eV": "The Fermi level less the substrate's valence edge.", "work_of_separation_J_per_m2": "The energy to part the interface into two relaxed slabs, with the film still strained.", "shortest_distance_across_A": "The shortest distance between an atom of the substrate and one of the film.", "interface_dipole_eV": "How far joining raises the film's levels against the substrate's, from where a common vacuum level puts them."}, "search": ["the learned potential PET-MAD, with D3's dispersion, relaxed 32 placings of 2 pairs of endings, and has a work of separation of 2.74 J/m² for this one", "SiS₂ ends, before relaxing and in one cell of its face, in S₂, Si₂ at 1.2 Å, S₂ at 2.3 Å, S₂ at 2.8 Å", "Ti₂AlN ends, before relaxing and in one cell of its face, in Ti, N at 1.2 Å, Ti at 2.3 Å"], "other_endings": [], "bonding": "shortest distance across 2.28 Å (Ti–S, the film's atom first); contacts within 1.17 times their covalent radii and 0.7 Å of both atoms' shortest: Ti–S 15.3 per nm² at 2.28–2.74 Å, Ti–Si 9.5 per nm² at 2.49–3.03 Å", "structure": {"cell_A": [[5.525, 9.494, 0.0], [-5.525, 9.494, 0.0], [0.0, 0.0, 46.08]], "symbols": "S S Si Si S S S S Si Si S S S S Si Si S S S S Si Si S S S S Si Si S S S S Si Si S S S S Si Si S S S S Si Si S S S S Si Si S S S S Si Si S S S S Si Si S S S S Si Si S S S S Si Si S S S S Si Si S S Al Ti N Ti Al Ti N Ti Al Ti N Ti Al Ti N Ti Al Ti N Ti Al Ti N Ti Al Ti N Ti Al Ti N Ti Al Ti N Ti Al Ti N Ti Al Ti N Ti Al Ti N Ti Al Ti N Ti Al Ti N Ti Al Ti N Ti Al Ti N Ti Al Ti N Ti Al Ti N Ti Al Ti N Ti Al Ti N Ti Al Ti N Ti Al Ti N Ti Al Ti N Ti Al Ti N Ti Al Ti N Ti Al Ti N Ti", "substrate_atoms": 84, "positions_from_the_learned_potential_A": [[2.78, 8.35, 6.87], [0.02, 1.13, 6.88], [-4.13, 9.48, 8.03], [-1.36, 9.48, 8.03], [-2.74, 10.62, 9.19], [0.02, 8.33, 9.18], [0.01, 3.62, 9.73], [2.77, 5.87, 9.74], [-1.37, 14.24, 10.91], [1.39, 4.74, 10.91], [0.01, 5.87, 12.08], [-2.75, 13.1, 12.07], [2.76, 8.37, 12.54], [-0.0, 1.13, 12.54], [-4.14, 9.49, 13.7], [-1.38, 9.49, 13.7], [-2.76, 10.62, 14.87], [-0.0, 8.37, 14.87], [-0.0, 3.62, 15.33], [2.76, 5.88, 15.33], [-1.38, 14.24, 16.49], [1.38, 4.75, 16.49], [-0.0, 5.88, 17.66], [-2.76, 13.11, 17.66], [2.76, 8.37, 18.12], [-0.0, 1.13, 18.12], [-4.14, 9.49, 19.28], [-1.38, 9.49, 19.28], [-2.76, 10.62, 20.45], [-0.0, 8.37, 20.45], [-0.14, 3.48, 21.03], [2.65, 5.77, 20.84], [-1.46, 14.23, 22.05], [1.31, 4.65, 22.07], [0.0, 5.86, 23.22], [-2.8, 13.08, 23.26], [2.36, 7.85, 25.02], [3.9, 11.37, 25.47], [0.36, 1.23, 26.11], [-2.53, 9.22, 25.69], [-2.28, 11.35, 26.46], [-0.34, 16.66, 26.44], [-2.75, 8.35, 6.87], [0.02, 10.62, 6.88], [1.4, 9.48, 8.03], [4.16, 9.48, 8.03], [2.78, 10.62, 9.19], [0.02, 17.82, 9.18], [0.01, 13.12, 9.73], [-2.75, 5.87, 9.74], [-1.37, 4.74, 10.91], [1.39, 14.24, 10.91], [0.01, 15.36, 12.08], [2.77, 13.1, 12.07], [-2.76, 8.37, 12.54], [-0.0, 10.62, 12.54], [1.38, 9.49, 13.7], [4.14, 9.49, 13.7], [2.76, 10.62, 14.87], [-0.0, 17.86, 14.87], [-0.0, 13.11, 15.33], [-2.76, 5.88, 15.33], [-1.38, 4.75, 16.49], [1.38, 14.24, 16.49], [-0.0, 15.37, 17.66], [2.76, 13.11, 17.66], [-2.76, 8.37, 18.12], [-0.0, 10.62, 18.12], [1.38, 9.49, 19.28], [4.14, 9.49, 19.28], [2.76, 10.62, 20.45], [-0.0, 17.86, 20.45], [-0.02, 13.1, 20.95], [-2.78, 5.95, 20.94], [-1.45, 4.76, 22.12], [1.3, 14.35, 22.06], [-0.13, 15.46, 23.18], [2.63, 13.27, 23.34], [-4.29, 9.62, 24.49], [-0.92, 8.99, 24.32], [0.43, 8.65, 25.97], [2.68, 9.69, 26.15], [0.73, 12.32, 26.42], [-1.08, 5.86, 26.43], [-3.1, 8.18, 39.21], [-4.81, 8.66, 37.01], [-3.53, 9.88, 35.86], [-3.11, 8.17, 34.73], [-4.8, 8.66, 32.55], [-3.11, 8.18, 30.34], [-3.55, 9.89, 29.23], [-4.83, 8.64, 28.07], [-0.98, 5.99, 39.21], [-2.68, 6.47, 37.01], [-1.41, 7.69, 35.86], [-0.98, 5.98, 34.73], [-2.68, 6.47, 32.55], [-0.97, 6.0, 30.35], [-1.42, 7.71, 29.2], [-2.64, 6.45, 28.13], [1.15, 3.8, 39.21], [-0.56, 4.28, 37.01], [0.72, 5.5, 35.86], [1.14, 3.79, 34.73], [-0.55, 4.28, 32.55], [1.13, 3.79, 30.36], [0.72, 5.49, 29.23], [-0.52, 4.3, 28.12], [1.57, 14.76, 39.21], [-0.13, 15.23, 37.01], [1.14, 16.45, 35.86], [1.57, 14.75, 34.73], [-0.13, 15.23, 32.55], [1.59, 14.76, 30.38], [1.14, 16.45, 29.24], [-0.13, 15.21, 28.18], [3.7, 12.56, 39.21], [1.99, 13.04, 37.01], [-2.26, 4.77, 35.86], [3.69, 12.56, 34.73], [2.0, 13.04, 32.55], [3.7, 12.55, 30.34], [-2.22, 4.78, 29.25], [1.96, 13.05, 28.2], [0.3, 0.88, 39.21], [4.12, 10.85, 37.01], [-0.13, 2.58, 35.86], [0.29, 0.87, 34.73], [4.12, 10.85, 32.55], [0.29, 0.85, 30.34], [-0.15, 2.55, 29.24], [4.11, 10.78, 28.06], [0.72, 11.83, 39.21], [-0.98, 12.31, 37.01], [0.29, 13.53, 35.86], [0.72, 11.82, 34.73], [-0.98, 12.31, 32.55], [0.72, 11.8, 30.38], [0.33, 13.51, 29.31], [-0.95, 12.33, 28.14], [2.85, 9.64, 39.21], [1.14, 10.12, 37.01], [2.42, 11.34, 35.86], [2.84, 9.63, 34.73], [1.15, 10.12, 32.55], [2.83, 9.62, 30.31], [2.41, 11.34, 29.21], [1.12, 10.16, 28.02], [-0.55, 16.95, 39.21], [3.27, 7.93, 37.01], [4.54, 9.15, 35.86], [-0.56, 16.94, 34.73], [3.27, 7.93, 32.55], [-0.56, 16.94, 30.35], [4.53, 9.12, 29.19], [3.29, 7.9, 28.01], [-0.13, 8.91, 39.21], [-1.83, 9.39, 37.01], [-0.56, 10.61, 35.86], [-0.13, 8.9, 34.73], [-1.83, 9.39, 32.55], [-0.13, 8.91, 30.33], [-0.57, 10.63, 29.24], [-1.88, 9.47, 28.12], [2.0, 6.72, 39.21], [0.29, 7.2, 37.01], [1.57, 8.42, 35.86], [1.99, 6.71, 34.73], [0.3, 7.2, 32.55], [1.99, 6.73, 30.32], [1.56, 8.43, 29.2], [0.25, 7.19, 28.09], [-1.4, 14.03, 39.21], [2.42, 5.01, 37.01], [-1.83, 15.72, 35.86], [-1.41, 14.02, 34.73], [2.42, 5.01, 32.55], [-1.4, 14.01, 30.38], [-1.82, 15.71, 29.24], [2.44, 5.0, 28.17], [-2.25, 11.1, 39.21], [-3.96, 11.58, 37.01], [-2.68, 12.8, 35.86], [-2.26, 11.09, 34.73], [-3.95, 11.58, 32.55], [-2.27, 11.11, 30.37], [-2.69, 12.81, 29.27], [-3.99, 11.6, 28.12]], "relaxed_positions_A": [[2.78, 8.35, 6.87], [0.02, 1.13, 6.88], [-4.13, 9.48, 8.03], [-1.36, 9.48, 8.03], [-2.74, 10.62, 9.19], [0.02, 8.33, 9.18], [0.01, 3.62, 9.73], [2.77, 5.87, 9.74], [-1.37, 14.24, 10.91], [1.39, 4.74, 10.91], [0.01, 5.87, 12.08], [-2.75, 13.1, 12.07], [2.76, 8.37, 12.54], [0.0, 1.13, 12.54], [-4.14, 9.49, 13.7], [-1.38, 9.49, 13.7], [-2.76, 10.62, 14.87], [0.0, 8.37, 14.87], [0.0, 3.62, 15.33], [2.76, 5.88, 15.33], [-1.38, 14.24, 16.49], [1.38, 4.75, 16.49], [0.0, 5.88, 17.66], [-2.76, 13.11, 17.66], [2.76, 8.37, 18.12], [0.0, 1.13, 18.12], [-4.14, 9.49, 19.28], [-1.38, 9.49, 19.28], [-2.76, 10.62, 20.45], [0.0, 8.37, 20.45], [-0.06, 3.54, 20.95], [2.72, 5.84, 20.86], [-1.4, 14.24, 22.03], [1.37, 4.69, 22.05], [0.03, 5.86, 23.22], [-2.75, 13.09, 23.22], [2.08, 6.5, 26.36], [3.78, 11.46, 25.75], [0.32, 1.42, 26.08], [-2.59, 9.39, 25.59], [-2.34, 11.51, 26.4], [-0.2, 16.78, 26.39], [-2.75, 8.35, 6.87], [0.02, 10.62, 6.88], [1.4, 9.48, 8.03], [4.16, 9.48, 8.03], [2.78, 10.62, 9.19], [0.02, 17.82, 9.18], [0.01, 13.12, 9.73], [-2.75, 5.87, 9.74], [-1.37, 4.74, 10.91], [1.39, 14.24, 10.91], [0.01, 15.36, 12.08], [2.77, 13.1, 12.07], [-2.76, 8.37, 12.54], [0.0, 10.62, 12.54], [1.38, 9.49, 13.7], [4.14, 9.49, 13.7], [2.76, 10.62, 14.87], [0.0, 17.86, 14.87], [0.0, 13.11, 15.33], [-2.76, 5.88, 15.33], [-1.38, 4.75, 16.49], [1.38, 14.24, 16.49], [0.0, 15.37, 17.66], [2.76, 13.11, 17.66], [-2.76, 8.37, 18.12], [0.0, 10.62, 18.12], [1.38, 9.49, 19.28], [4.14, 9.49, 19.28], [2.76, 10.62, 20.45], [0.0, 17.86, 20.45], [0.0, 13.11, 20.89], [-2.75, 5.95, 20.91], [-1.4, 4.76, 22.08], [1.35, 14.31, 22.03], [-0.05, 15.43, 23.18], [2.7, 13.19, 23.24], [-4.38, 9.82, 24.42], [-0.98, 9.11, 24.21], [0.1, 8.99, 26.07], [2.6, 9.49, 26.01], [0.72, 12.28, 26.4], [-1.21, 5.77, 26.38], [-3.08, 8.19, 39.22], [-4.78, 8.67, 37.01], [-3.51, 9.88, 35.86], [-3.09, 8.18, 34.74], [-4.78, 8.66, 32.55], [-3.08, 8.19, 30.33], [-3.52, 9.91, 29.2], [-4.8, 8.67, 28.07], [-0.95, 6.0, 39.22], [-2.66, 6.48, 37.01], [-1.39, 7.69, 35.86], [-0.96, 5.99, 34.74], [-2.66, 6.47, 32.55], [-0.95, 6.01, 30.34], [-1.4, 7.69, 29.14], [-2.66, 6.46, 28.08], [1.17, 3.81, 39.22], [-0.54, 4.28, 37.01], [0.74, 5.5, 35.86], [1.16, 3.8, 34.74], [-0.53, 4.28, 32.55], [1.15, 3.78, 30.36], [0.74, 5.48, 29.17], [-0.51, 4.28, 28.08], [1.6, 14.76, 39.22], [-0.11, 15.24, 37.01], [1.16, 16.46, 35.86], [1.59, 14.75, 34.74], [-0.11, 15.23, 32.55], [1.61, 14.77, 30.38], [1.15, 16.46, 29.22], [-0.08, 15.22, 28.11], [3.72, 12.57, 39.22], [2.01, 13.05, 37.01], [-2.24, 4.77, 35.86], [3.71, 12.56, 34.74], [2.02, 13.04, 32.55], [3.71, 12.56, 30.34], [-2.21, 4.8, 29.22], [1.98, 13.07, 28.13], [0.32, 0.88, 39.22], [4.14, 10.86, 37.01], [-0.11, 2.58, 35.86], [0.31, 0.87, 34.74], [4.14, 10.85, 32.55], [0.3, 0.87, 30.36], [-0.15, 2.56, 29.23], [4.09, 10.8, 28.09], [0.75, 11.84, 39.22], [-0.96, 12.32, 37.01], [0.31, 13.54, 35.86], [0.74, 11.83, 34.74], [-0.96, 12.31, 32.55], [0.74, 11.81, 30.38], [0.35, 13.52, 29.28], [-0.96, 12.34, 28.11], [2.87, 9.65, 39.22], [1.16, 10.13, 37.01], [2.44, 11.34, 35.86], [2.86, 9.64, 34.74], [1.17, 10.12, 32.55], [2.86, 9.61, 30.31], [2.42, 11.36, 29.2], [1.15, 10.15, 28.07], [-0.53, 16.95, 39.22], [3.29, 7.94, 37.01], [4.56, 9.15, 35.86], [-0.54, 16.94, 34.74], [3.29, 7.93, 32.55], [-0.55, 16.95, 30.34], [4.57, 9.13, 29.18], [3.33, 7.89, 27.96], [-0.1, 8.92, 39.22], [-1.81, 9.4, 37.01], [-0.54, 10.61, 35.86], [-0.11, 8.91, 34.74], [-1.81, 9.39, 32.55], [-0.12, 8.89, 30.3], [-0.55, 10.65, 29.21], [-1.8, 9.47, 28.02], [2.02, 6.73, 39.22], [0.31, 7.21, 37.01], [1.59, 8.42, 35.86], [2.01, 6.72, 34.74], [0.32, 7.2, 32.55], [2.0, 6.73, 30.3], [1.58, 8.41, 29.15], [0.32, 7.17, 27.94], [-1.38, 14.03, 39.22], [2.44, 5.01, 37.01], [-1.81, 15.73, 35.86], [-1.39, 14.02, 34.74], [2.44, 5.01, 32.55], [-1.38, 14.02, 30.36], [-1.81, 15.7, 29.18], [2.45, 5.0, 28.09], [-2.23, 11.11, 39.22], [-3.93, 11.59, 37.01], [-2.66, 12.8, 35.86], [-2.24, 11.1, 34.74], [-3.93, 11.58, 32.55], [-2.24, 11.08, 30.36], [-2.66, 12.79, 29.27], [-3.98, 11.61, 28.13]], "largest_force_eV_per_A": 0.035}, "notes_on_the_results": {"warnings": ["The joined cell has rearranged, moving an atom of S in SiS₂ by 3.3 Å, and another search could end elsewhere.", "The crystals have begun to react or mix, and the values include that. These atoms have lost at least half of their shortest bonds to their own crystal, and are bonded to the other: 5 S of SiS₂ (from Si to Ti) and 3 Si of SiS₂ (from S to Ti)."]}, "run_times": ["structure search with the learned potential PET-MAD and D3 (188 atoms): 314 s on 16 vCPUs (Intel Xeon).", "r²SCAN+rVV10 potentials and edges of a bulk crystal in our DFT code (6 atoms): 4 s on 16 vCPUs (AMD EPYC).", "HSE06 band edges of a bulk crystal in our DFT code (6 atoms): 7 s on 16 vCPUs (AMD EPYC).", "r²SCAN+rVV10 relaxation of a slab in our DFT code, 3 runs (84 to 188 atoms): 125 to 910 s each on 16 vCPUs (Intel Xeon).", "r²SCAN+rVV10 single point of a slab in our DFT code (188 atoms): 209 s on 60 vCPUs (AMD EPYC).", "r²SCAN+rVV10 single point of a slab in our DFT code, 2 runs (84 to 104 atoms): 82 to 140 s each on 16 vCPUs (Intel Xeon)."]}